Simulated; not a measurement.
{"title": "Ru dissolved in ordered TiTaN₂", "series": ["Guests in ordered TiTaN₂, between the sites", "Guests in ordered TiTaN₂, on the N site", "Guests in ordered TiTaN₂, on the Ta site", "Guests in ordered TiTaN₂, on the Ti site", "Ru in conducting nitrides, between the sites", "Ru in conducting nitrides, on a metal's site", "Ru in conducting nitrides, on a non-metal's site"], "method": "Plane-wave PAW DFT in our DFT code, in a neutral periodic cell of the ideal crystal, of fixed size, at 0 K, with no zero-point energy or spin–orbit coupling. The learned potential PET-OMat-S 1.0 proposed starting structures, and gives none of the values. r²SCAN relaxed them with quicker settings: a 2×2×2 k-mesh, a smearing of 0.2 eV, coarser grids, larger cores for a host's late metals, and plane waves that fade out around 390 eV. r²SCAN's energies are single points at those structures, on a 6×6×6 mesh (interpolated from a coarser one) with that cutoff at 510 eV and a search for lower electronic and magnetic states, and are extrapolated from a smearing of 0.1 eV to none. PBEsol, RPBE and optB86b-vdW gave single points on the coarse mesh, with spin only where r²SCAN has moments and with those structures stretched to each one's own lattice, and take r²SCAN's correction for the mesh. Tantalum has 13 valence electrons.", "definitions": "A solution energy is that of putting one guest atom in the crystal, and is positive where that costs energy. The guest comes from hexagonal close-packed Ru. A removed host atom joins its own pure element (hexagonal close-packed Ti; body-centred cubic Ta; N₂ gas), so energies for different sites aren't for one equilibrium. A relaxation volume is by how much the defect would swell the crystal at a fixed shape (which the bulk modulus also assumes), from the cell's pressure. The strain energy is roughly what that swelling would take off the solution energy, and hasn't been taken off.", "known_errors": "These solution energies haven't been checked against measurements. In tests, a final mesh 1.6 times as dense moved 9 solution energies by 0.03 eV on average (0.9% of their size, and 0.06 eV at most). Cells of twice the size moved 15 solution energies by 0.05 eV on average (1.4% of their size, and 0.19 eV at most). VASP in our DFT code's place moved 9 solution energies by 0.01 eV on average (0.3% of their size, and 0.03 eV at most).", "host": {"name": "ordered TiTaN₂", "structure": "rock salt with its two metals in the γ-LiFeO₂ order, as a model of the random alloy", "space_group": "I4_1/amd (141)", "r²SCAN lattice constants, Å": [4.319, 4.319, 8.647], "r²SCAN bulk modulus, GPa": 322, "supercell": "128 sites, at least 12.22 Å from their images", "formation energy, eV per atom": {"r²SCAN": -1.5, "PBEsol": -1.53, "RPBE": -1.12, "optB86b-vdW": -1.53}, "r²SCAN mean Bader charges, e": {"Ti": 1.74, "Ta": 2.06, "N": -1.9}}, "sites": {"on the Ti site": {"solution energy, eV": {"against pure Ti": {"r²SCAN": 4.5, "PBEsol": 5.18, "RPBE": 4.43, "optB86b-vdW": 4.94}}, "agreement": "r²SCAN, PBEsol, RPBE and optB86b-vdW put it from 4.43 to 5.18 eV, a spread of 17% of r²SCAN's value.", "in r²SCAN": {"guest's nearest atoms' distances, Å": {"N": [1.93, 2.18, 2.36, 2.49], "Ti": [2.5]}, "guest's Bader charge, e": 0.13, "guest's Bader volume, Å³": 13.6, "guest's moment, μB": 0.0, "relaxation volume, Å³": 5.7, "those distances in the perfect crystal, Å": {"N": [2.14, 2.14, 2.16, 2.16, 2.16, 2.16]}, "guest's distance from the site, Å": 0.64, "largest move of a host atom, Å": 0.35, "strain energy of the fixed cell, eV": 0.02, "atoms around the guest (x y z from it, Å)": "N 0.06 1.92 -0.20; N 0.06 -0.71 2.06; N -2.25 -0.68 -0.29; N 2.37 -0.68 -0.30; Ti 0.06 1.58 1.93; N 0.06 -0.66 -2.52; Ta -2.10 1.54 -0.25; Ta 2.19 1.50 -0.24; Ta 0.06 1.47 -2.30; N 0.06 -2.76 -0.24; Ta -2.04 -0.55 1.84; Ta 2.15 -0.55 1.83; Ti -2.05 -0.58 -2.32; Ti 2.17 -0.59 -2.33; N -2.11 1.59 1.96; N 2.23 1.60 1.96; Ti 0.04 -2.82 1.88; Ta -2.06 -2.80 -0.20"}}, "on the Ta site": {"solution energy, eV": {"against pure Ta": {"r²SCAN": 2.77, "PBEsol": 3.8, "RPBE": 2.94, "optB86b-vdW": 3.47}}, "agreement": "r²SCAN, PBEsol, RPBE and optB86b-vdW put it from 2.77 to 3.80 eV, a spread of 37% of r²SCAN's value.", "in r²SCAN": {"guest's nearest atoms' distances, Å": {"N": [1.95, 2.12, 2.18], "Ti": [2.49]}, "guest's Bader charge, e": 0.19, "guest's Bader volume, Å³": 13.7, "guest's moment, μB": 0.0, "relaxation volume, Å³": 4.7, "those distances in the perfect crystal, Å": {"N": [2.16, 2.16, 2.16, 2.16, 2.19, 2.19]}, "guest's distance from the site, Å": 0.62, "largest move of a host atom, Å": 0.25, "strain energy of the fixed cell, eV": 0.02, "atoms around the guest (x y z from it, Å)": "N -1.92 -0.20 -0.28; N 0.55 -0.22 2.04; N 0.55 2.08 -0.35; Ti -1.65 -0.21 1.85; Ti -1.62 1.92 -0.36; N 0.56 -2.52 -0.38; Ta 0.49 1.90 1.80; N 2.68 -0.23 -0.33; N 0.56 -0.23 -2.67; Ti -1.54 -2.26 -0.33; Ta -1.52 -0.24 -2.37; Ta 0.49 -2.26 1.72; Ti 0.51 1.84 -2.37; Ti 2.63 -0.20 1.72; N -1.69 1.99 1.86; Ti 2.62 1.86 -0.34; Ti 0.52 -2.29 -2.39; N -1.68 -2.37 1.85; Ti 2.61 -2.30 -0.33"}}, "on the N site": {"solution energy, eV": {"against pure N": {"r²SCAN": 7.1, "PBEsol": 7.32, "RPBE": 6.24, "optB86b-vdW": 7.13}}, "agreement": "r²SCAN, PBEsol, RPBE and optB86b-vdW put it from 6.24 to 7.32 eV, a spread of 15% of r²SCAN's value.", "in r²SCAN": {"guest's nearest atoms' distances, Å": {"Ti": [2.24, 2.34, 2.34], "Ta": [2.38, 2.39, 2.48]}, "guest's Bader charge, e": -1.46, "guest's Bader volume, Å³": 17.2, "guest's moment, μB": 0.0, "relaxation volume, Å³": 14.1, "those distances in the perfect crystal, Å": {"Ti": [2.14, 2.16, 2.16], "Ta": [2.16, 2.16, 2.19]}, "guest's distance from the site, Å": 0.16, "largest move of a host atom, Å": 0.26, "strain energy of the fixed cell, eV": 0.16, "atoms around the guest (x y z from it, Å)": "Ti -0.01 0.01 2.24; Ti -0.03 -2.33 -0.24; Ti 0.00 2.33 -0.24; Ta 2.37 -0.01 -0.24; Ta -2.38 0.02 -0.24; Ta -0.01 0.00 -2.48; N 0.01 -2.19 2.00; N -0.01 2.20 2.00; N 2.19 0.01 2.02; N -2.20 -0.01 2.02; N 2.18 -2.19 -0.19; N 2.20 2.19 -0.20; N -2.20 -2.19 -0.21; N -2.19 2.20 -0.19; N 0.00 -2.20 -2.34; N 0.00 2.20 -2.34; N 2.16 -0.01 -2.40; N -2.18 0.01 -2.40"}}, "added, as an interstitial": {"solution energy, eV": {"r²SCAN": 7.7, "PBEsol": 8.41, "RPBE": 7.6, "optB86b-vdW": 8.1}, "agreement": "r²SCAN, PBEsol, RPBE and optB86b-vdW put it from 7.60 to 8.41 eV, a spread of 11% of r²SCAN's value.", "in r²SCAN": {"form": "The guest lies off the sites, 1.55 Å from the nearest.", "guest's nearest atoms' distances, Å": {"N": [2.0, 2.0, 2.37, 2.37], "Ti": [2.17, 2.18]}, "guest's Bader charge, e": -0.13, "guest's Bader volume, Å³": 12.8, "guest's moment, μB": 0.0, "relaxation volume, Å³": 24.3, "atoms around the guest (x y z from it, Å)": "N -1.41 -0.28 1.38; N 1.42 -0.28 -1.38; Ti -1.47 -0.62 -1.48; Ti 1.47 -0.62 1.48; N -1.07 1.81 -1.09; N 1.08 1.81 1.09; Ta -1.21 1.96 1.21; Ta 1.21 1.96 -1.21; Ta -1.02 -2.37 0.98; Ta 1.03 -2.37 -0.98; N -1.14 -2.61 -1.22; N 1.15 -2.61 1.22", "strain energy of the fixed cell, eV": 0.46}}}, "run_times": ["r²SCAN relaxation of the perfect supercell, in our DFT code (128 atoms): 82 s on 16 vCPUs (AMD EPYC).", "r²SCAN single points at the full cutoff, on the fine mesh with a search for lower electronic states, and on the coarse mesh, in our DFT code, 8 runs (128 to 129 atoms): 733 to 986 s each on 32 vCPUs (AMD EPYC).", "single points in PBEsol, RPBE, optB86b-vdW, in our DFT code, 5 runs (128 to 129 atoms): 118 to 937 s each on 8 vCPUs (AMD EPYC).", "relaxations of a reference crystal or molecule in each functional, in our DFT code, 10 runs (1 to 8 atoms): 5 to 110 s each on 8 vCPUs (AMD EPYC).", "a search for single sites' forms with the learned potential PET-OMat-S 1.0, which only proposes structures, 3 runs (128 atoms): 88 to 324 s each on 4 vCPUs (AMD EPYC, Intel Xeon).", "r²SCAN relaxations of one site, in our DFT code, 3 runs (128 atoms): 385 to 1,007 s each on 8 vCPUs (AMD EPYC).", "a search for forms and paths with the learned potential PET-OMat-S 1.0, which only proposes structures (129 atoms): 854 s on 8 vCPUs (AMD EPYC).", "a stretch of the search for the lowest path, which is many r²SCAN relaxations and elastic bands, in our DFT code, 2 runs (129 atoms): 545 to 2,915 s each on 16 vCPUs (AMD EPYC).", "single points in HSE06, in our DFT code (129 atoms): 52 s on one H200."]}